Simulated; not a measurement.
{"material": "Cmc2₁ Zn₂PN₃(100) on P-3m1 MgI₂(0001)", "family": "junctions of semiconductors and insulators", "design": {"substrate": "MgI2", "film": "Zn2PN3", "fit": 1}, "method": "One abrupt interface between two stoichiometric slabs in vacuum, at 0 K, with the film strained to the substrate. Indices are on the axes of each space group's standard setting. Each crystal was relaxed beforehand in r²SCAN+rVV10 in VASP. The learned potential PET-MAD ranked its faces and endings, and with D3 chose the arrangement, and but for magnetic metals and some other magnets set the film's thinning and inner displacements and each slab's far face, which DFT holds as they are. r²SCAN+rVV10 in our DFT code (PAW, 480 eV, dipole correction) relaxed up to 6 Å on each side of the interface, and the same atoms of each slab alone, for up to three pairs of endings. The values are those of the pair with the highest work of separation less the cost of its two cuts, which is the potential's less what the bare slabs gain in DFT. Band edges are those of the unstrained bulk crystals in HSE06, plus any spin–orbit shift from r²SCAN in VASP, lined up by the atoms' potentials in each slab's middle, and followed to the interface along any field there.", "check_against_measurements": {"summary": "The valence offsets were compared with published measurements on 103 pairs, whatever face was measured, and the conduction offsets on 40, many of them derived from measured gaps. They were 0.91 and 0.93 eV off (root mean square). Half of the valence offsets were within 0.38 eV, but 19 missed by over 1 eV, and the worst by 3.9 eV. Sorted afterwards, those with a face that is said to be made neutral by a partly filled plane, or with a warning of a field, did no better than predicting no change, and those with a gap of over 6 eV were about 1.2 eV off. The work and the dipole are unchecked. About a fifth of the library was added after this comparison: most of its magnets, ordered alloys and semimetals, every crystal of over 24 atoms, and those with Pr, Nd or a noble gas.", "properties": {"valence offset": {"bar": "missed, with a mean error in a change of 0.92 eV, against a bar of 0.35 and 1.76 for predicting no change", "least_change_taken_as_resolved": "0.95 eV"}, "conduction offset": {"bar": "missed, with a mean error in a change of 0.70 eV, against a bar of 0.35 and 1.42 for predicting no change", "least_change_taken_as_resolved": "0.95 eV"}}}, "warnings": ["Nothing tests how far the two crystals would react in time, or whether this interface could be grown. Other faces, endings or oxygen contents can give very different values."], "substrate": {"formula": "MgI2", "space_group": "P-3m1", "lattice_lengths_A": [4.155, 4.155, 6.869], "face": "(0001)", "cells_in_the_ending": 1, "outer_planes_before_relaxing": "I, Mg at 1.7 Å", "on_the_relaxed_bare_face": "each element's outermost atom lies at a depth of 0.0 Å for I and 1.7 Å for Mg", "hse06_gap_eV": 4.14, "r2scan_rvv10_gap_without_spin_orbit_coupling_eV": 4.08, "spin_orbit_coupling_included": true, "bare_ionisation_energy_eV": 6.64, "bare_electron_affinity_eV": 2.5}, "film": {"formula": "Zn2PN3", "space_group": "Cmc2_1", "lattice_lengths_A": [9.309, 5.438, 4.92], "face": "(100)", "cells_in_the_ending": 1, "outer_planes_before_relaxing": "Zn₂N₂, P₂N₂ at 1.5 Å, Zn₂N₂ at 3.0 Å", "on_the_relaxed_bare_face": "each element's outermost atom lies at a depth of 0.0 Å for N, 0.1 Å for Zn and 1.4 Å for P", "note": "The lattice lengths are the unstrained crystal's, and the bare levels the strained film's.", "hse06_gap_eV": 4.21, "r2scan_rvv10_gap_without_spin_orbit_coupling_eV": 3.13, "spin_orbit_coupling_included": true, "bare_ionisation_energy_eV": 5.96, "bare_electron_affinity_eV": 1.75}, "fit": "4 cells of Zn₂PN₃(100) on 7 of MgI₂(0001), with [01-2] along [5-4-10], in 104.7 Å² and 255 atoms; the film is strained by +1.1% and −3.2% in the plane and +0.8% along its normal", "values": {"valence_offset_eV": 1.42, "conduction_offset_eV": 1.49, "work_of_separation_J_per_m2": 0.37, "shortest_distance_across_A": 2.98, "interface_dipole_eV": 0.74, "alignment": "staggered (type II), with the lower conduction edge in MgI₂ and the higher valence edge in Zn₂PN₃"}, "standard_errors": {}, "definitions": {"valence_offset_eV": "The film's valence edge less the substrate's.", "conduction_offset_eV": "The film's conduction edge less the substrate's.", "work_of_separation_J_per_m2": "The energy to part the interface into two relaxed slabs, with the film still strained.", "shortest_distance_across_A": "The shortest distance between an atom of the substrate and one of the film.", "interface_dipole_eV": "How far joining raises the film's levels against the substrate's, from where a common vacuum level puts them."}, "search": ["the learned potential PET-MAD, with D3's dispersion, relaxed 32 placings, and has a work of separation of 0.38 J/m² for this one", "MgI₂ ends, before relaxing and in one cell of its face, in I, Mg at 1.7 Å", "Zn₂PN₃ ends, before relaxing and in one cell of its face, in Zn₂N₂, P₂N₂ at 1.5 Å, Zn₂N₂ at 3.0 Å"], "other_endings": [], "bonding": "shortest distance across 2.98 Å (Zn–I, the film's atom first); contacts within 1.17 times their covalent radii and 0.7 Å of both atoms' shortest: Zn–I 1.9 per nm² at 2.98–3.01 Å", "structure": {"cell_A": [[-2.078, 10.796, 0.0], [-8.311, -7.197, 0.0], [0.0, 0.0, 50.4]], "symbols": "I Mg I I Mg I I Mg I I Mg I I Mg I I Mg I I Mg I I Mg I I Mg I I Mg I I Mg I I Mg I I Mg I I Mg I I Mg I I Mg I I Mg I I Mg I I Mg I I Mg I I Mg I Zn Zn N N P P N N N N Zn Zn Zn Zn N N P P N N N N Zn Zn Zn Zn N N P P N N N N Zn Zn Zn Zn N N P P N N N N Zn Zn Zn Zn N N P P N N N N Zn Zn Zn Zn N N P P N N N N Zn Zn Zn Zn N N P P N N N N Zn Zn Zn Zn N N P P N N N N Zn Zn Zn Zn N N P P N N N N Zn Zn Zn Zn N N P P N N N N Zn Zn Zn Zn N N P P N N N N Zn Zn Zn Zn N N P P N N N N Zn Zn Zn Zn N N P P N N N N Zn Zn Zn Zn N N P P N N N N Zn Zn Zn Zn N N P P N N N N Zn Zn Zn Zn N N P P N N N N Zn Zn", "substrate_atoms": 63, "positions_from_the_learned_potential_A": [[-4.16, -2.4, 6.83], [-6.24, -3.6, 8.48], [-6.24, -1.2, 10.14], [-4.16, -2.4, 13.66], [-6.23, -3.6, 15.33], [-6.23, -1.2, 16.99], [-4.1, -2.43, 20.47], [-6.22, -3.61, 22.04], [-6.19, -1.24, 23.7], [-6.24, 1.2, 6.83], [-8.32, -0.01, 8.48], [-8.32, 2.39, 10.14], [-6.23, 1.2, 13.66], [-8.31, 0.0, 15.33], [-8.31, 2.4, 16.99], [-6.22, 1.21, 20.48], [-8.31, 0.02, 22.1], [-8.29, 2.41, 23.79], [-2.08, 1.2, 6.83], [-4.16, -0.01, 8.48], [-4.16, 2.39, 10.14], [-2.08, 1.2, 13.66], [-4.16, 0.0, 15.33], [-4.16, 2.4, 16.99], [-2.06, 1.18, 20.48], [-4.15, -0.01, 22.08], [-4.11, 2.35, 23.79], [-4.16, 4.79, 6.83], [-6.24, 3.59, 8.48], [-6.24, 5.99, 10.14], [-4.16, 4.8, 13.66], [-6.23, 3.6, 15.33], [-6.23, 6.0, 16.99], [-4.15, 4.77, 20.51], [-6.25, 3.6, 22.14], [-6.22, 5.95, 23.83], [-8.31, 4.79, 6.83], [-2.08, 10.79, 8.48], [-8.32, -4.8, 10.14], [-8.31, 4.8, 13.66], [0.0, 0.0, 15.33], [-8.31, -4.8, 16.99], [-8.3, 4.79, 20.46], [-10.35, 3.57, 22.1], [-8.3, -4.74, 23.7], [-8.31, -2.4, 6.83], [-2.08, 3.59, 8.48], [-2.08, 5.99, 10.14], [-8.31, -2.4, 13.66], [-2.08, 3.6, 15.33], [-2.08, 6.0, 16.99], [-8.33, -2.37, 20.45], [-2.06, 3.61, 22.1], [-2.05, 6.04, 23.83], [-2.08, 8.39, 6.83], [-4.16, 7.19, 8.48], [-2.08, -1.2, 10.14], [-2.08, 8.4, 13.66], [-4.16, 7.2, 15.33], [-2.08, -1.2, 16.99], [-2.1, 8.38, 20.49], [-4.15, 7.16, 22.17], [-2.07, -1.18, 23.8], [-5.71, 7.22, 43.5], [-7.95, 5.48, 43.5], [-6.02, 5.32, 43.57], [-5.24, -2.51, 43.57], [-6.08, -2.62, 42.21], [-5.43, 4.72, 42.21], [-6.86, -4.13, 42.18], [-4.19, 7.54, 42.19], [-5.22, -2.5, 40.84], [-6.03, 5.33, 40.83], [-8.01, 5.6, 40.6], [-5.59, 7.27, 40.6], [-6.1, -2.62, 39.05], [-5.42, 4.7, 39.05], [-6.56, -4.55, 38.83], [-4.69, 7.39, 38.83], [-5.57, 7.28, 37.48], [-8.02, 5.62, 37.48], [-6.35, 5.77, 37.48], [-4.72, -2.34, 37.48], [-4.69, 7.39, 36.14], [-6.56, -4.55, 36.14], [-5.42, 4.7, 35.93], [-6.09, -2.62, 35.93], [-5.57, 7.28, 34.35], [-8.01, 5.6, 34.34], [-6.04, 5.35, 34.14], [-5.21, -2.51, 34.14], [-6.09, -2.62, 32.79], [-5.43, 4.72, 32.79], [-6.87, -4.13, 32.79], [-4.2, 7.55, 32.79], [-5.22, -2.5, 31.45], [-6.05, 5.35, 31.45], [-8.02, 5.6, 31.22], [-5.58, 7.28, 31.23], [-6.1, -2.61, 29.67], [-5.42, 4.7, 29.67], [-6.56, -4.55, 29.45], [-4.71, 7.4, 29.45], [-5.55, 7.29, 28.07], [-8.03, 5.63, 28.08], [-6.35, 5.78, 28.1], [-4.71, -2.34, 28.09], [-4.71, 7.39, 26.72], [-6.54, -4.55, 26.72], [-5.39, 4.62, 26.73], [-6.23, -2.66, 26.77], [-7.27, 2.72, 43.5], [-9.51, 0.98, 43.5], [-7.58, 0.82, 43.57], [-8.88, 3.79, 43.57], [-9.72, 3.68, 42.21], [-6.99, 0.22, 42.21], [-2.19, 9.37, 42.18], [-5.75, 3.05, 42.19], [-8.86, 3.8, 40.84], [-7.59, 0.84, 40.83], [-9.57, 1.1, 40.6], [-7.14, 2.78, 40.6], [-9.73, 3.68, 39.05], [-6.97, 0.2, 39.05], [-1.88, 8.95, 38.83], [-6.25, 2.89, 38.83], [-7.13, 2.78, 37.48], [-9.58, 1.12, 37.48], [-7.91, 1.27, 37.48], [-8.35, 3.95, 37.48], [-6.25, 2.89, 36.14], [-1.88, 8.95, 36.14], [-6.97, 0.2, 35.93], [-9.73, 3.68, 35.93], [-7.13, 2.78, 34.35], [-9.57, 1.1, 34.34], [-7.6, 0.85, 34.14], [-8.85, 3.79, 34.14], [-9.72, 3.68, 32.79], [-6.98, 0.22, 32.79], [-2.2, 9.37, 32.79], [-5.75, 3.05, 32.79], [-8.85, 3.8, 31.45], [-7.61, 0.85, 31.45], [-9.58, 1.1, 31.22], [-7.14, 2.79, 31.22], [-9.75, 3.68, 29.68], [-6.98, 0.21, 29.68], [-1.88, 8.94, 29.45], [-6.27, 2.9, 29.45], [-7.12, 2.8, 28.07], [-9.6, 1.12, 28.07], [-7.91, 1.29, 28.1], [-8.35, 3.96, 28.1], [-6.28, 2.91, 26.71], [-1.89, 8.92, 26.72], [-6.91, 0.1, 26.8], [-9.87, 3.61, 26.81], [-2.07, 0.92, 43.5], [-4.32, -0.82, 43.5], [-2.39, -0.98, 43.57], [-3.68, 1.99, 43.57], [-4.52, 1.88, 42.21], [-3.87, 9.22, 42.21], [-5.3, 0.37, 42.18], [-0.56, 1.25, 42.19], [-3.67, 2.0, 40.84], [-2.4, -0.96, 40.83], [-4.37, -0.7, 40.6], [-1.95, 0.98, 40.6], [-4.54, 1.88, 39.05], [-3.86, 9.2, 39.05], [-5.0, -0.05, 38.83], [-1.06, 1.09, 38.83], [-1.93, 0.98, 37.48], [-4.39, -0.68, 37.48], [-2.71, -0.53, 37.48], [-3.16, 2.15, 37.48], [-1.06, 1.09, 36.14], [-5.0, -0.05, 36.14], [-3.86, 9.2, 35.93], [-4.54, 1.88, 35.93], [-1.94, 0.98, 34.35], [-4.38, -0.7, 34.34], [-2.4, -0.95, 34.14], [-3.65, 1.99, 34.14], [-4.53, 1.88, 32.79], [-3.87, 9.22, 32.79], [-5.31, 0.37, 32.79], [-0.56, 1.25, 32.79], [-3.66, 2.0, 31.45], [-2.41, -0.95, 31.45], [-4.38, -0.7, 31.22], [-1.95, 0.98, 31.23], [-4.55, 1.88, 29.66], [-3.86, 9.2, 29.66], [-5.0, -0.06, 29.45], [-1.07, 1.11, 29.45], [-1.93, 0.99, 28.07], [-4.39, -0.66, 28.07], [-2.71, -0.52, 28.09], [-3.16, 2.15, 28.08], [-1.08, 1.09, 26.72], [-4.98, -0.04, 26.72], [-3.84, 9.12, 26.67], [-4.63, 1.86, 26.66], [-8.82, -1.78, 43.5], [-2.76, 3.68, 43.5], [-0.83, 3.52, 43.57], [-2.12, 6.49, 43.57], [-2.96, 6.38, 42.21], [-8.55, -4.28, 42.21], [-3.75, 4.87, 42.18], [-7.31, -1.45, 42.19], [-2.11, 6.49, 40.84], [-0.84, 3.53, 40.83], [-2.82, 3.8, 40.6], [-8.7, -1.72, 40.6], [-2.98, 6.38, 39.05], [-8.53, -4.3, 39.05], [-3.44, 4.45, 38.83], [-7.81, -1.61, 38.83], [-8.69, -1.72, 37.48], [-2.83, 3.82, 37.48], [-1.16, 3.97, 37.48], [-1.6, 6.65, 37.48], [-7.81, -1.61, 36.14], [-3.44, 4.45, 36.14], [-8.53, -4.3, 35.93], [-2.98, 6.38, 35.93], [-8.69, -1.72, 34.35], [-2.82, 3.8, 34.34], [-0.85, 3.55, 34.14], [-2.1, 6.49, 34.14], [-2.97, 6.38, 32.79], [-8.54, -4.28, 32.79], [-3.75, 4.87, 32.79], [-7.31, -1.45, 32.79], [-2.1, 6.49, 31.45], [-0.85, 3.55, 31.45], [-2.82, 3.8, 31.22], [-8.7, -1.71, 31.23], [-3.0, 6.38, 29.67], [-8.54, -4.29, 29.67], [-3.44, 4.44, 29.45], [-7.83, -1.6, 29.45], [-8.69, -1.71, 28.07], [-2.85, 3.82, 28.06], [-1.16, 3.98, 28.08], [-1.6, 6.65, 28.09], [-7.84, -1.59, 26.71], [-3.45, 4.43, 26.72], [-8.48, -4.41, 26.72], [-3.07, 6.33, 26.7]], "relaxed_positions_A": [[-4.16, -2.4, 6.83], [-6.24, -3.6, 8.48], [-6.24, -1.2, 10.14], [-4.16, -2.4, 13.66], [-6.23, -3.6, 15.33], [-6.23, -1.2, 16.99], [-4.1, -2.43, 20.47], [-6.2, -3.6, 22.07], [-6.18, -1.23, 23.71], [-6.24, 1.2, 6.83], [-8.32, -0.01, 8.48], [-8.32, 2.39, 10.14], [-6.23, 1.2, 13.66], [-8.31, 0.0, 15.33], [-8.31, 2.4, 16.99], [-6.22, 1.22, 20.47], [-8.3, 0.03, 22.13], [-8.29, 2.42, 23.82], [-2.08, 1.2, 6.83], [-4.16, -0.01, 8.48], [-4.16, 2.39, 10.14], [-2.08, 1.2, 13.66], [-4.16, 0.0, 15.33], [-4.16, 2.4, 16.99], [-2.06, 1.19, 20.46], [-4.14, 0.0, 22.1], [-4.1, 2.37, 23.8], [-4.16, 4.79, 6.83], [-6.24, 3.59, 8.48], [-6.24, 5.99, 10.14], [-4.16, 4.8, 13.66], [-6.23, 3.6, 15.33], [-6.23, 6.0, 16.99], [-4.14, 4.79, 20.51], [-6.23, 3.6, 22.18], [-6.21, 5.97, 23.85], [-8.31, 4.79, 6.83], [-2.08, 10.79, 8.48], [-8.32, -4.8, 10.14], [-8.31, 4.8, 13.66], [0.0, 0.0, 15.33], [-8.31, -4.8, 16.99], [-8.29, 4.79, 20.45], [-10.35, 3.58, 22.12], [-8.29, -4.74, 23.71], [-8.31, -2.4, 6.83], [-2.08, 3.59, 8.48], [-2.08, 5.99, 10.14], [-8.31, -2.4, 13.66], [-2.08, 3.6, 15.33], [-2.08, 6.0, 16.99], [-8.32, -2.37, 20.44], [-2.05, 3.62, 22.11], [-2.03, 6.04, 23.84], [-2.08, 8.39, 6.83], [-4.16, 7.19, 8.48], [-2.08, -1.2, 10.14], [-2.08, 8.4, 13.66], [-4.16, 7.2, 15.33], [-2.08, -1.2, 16.99], [-2.08, 8.39, 20.48], [-4.14, 7.17, 22.21], [-2.06, -1.17, 23.8], [-5.71, 7.22, 43.52], [-7.96, 5.48, 43.52], [-6.03, 5.32, 43.59], [-5.25, -2.5, 43.59], [-6.08, -2.61, 42.23], [-5.44, 4.72, 42.23], [-6.87, -4.12, 42.2], [-4.2, 7.55, 42.2], [-5.23, -2.5, 40.85], [-6.04, 5.34, 40.85], [-8.01, 5.6, 40.62], [-5.59, 7.28, 40.62], [-6.1, -2.61, 39.07], [-5.42, 4.7, 39.07], [-6.56, -4.55, 38.85], [-4.7, 7.39, 38.85], [-5.57, 7.28, 37.5], [-8.03, 5.62, 37.5], [-6.35, 5.77, 37.5], [-4.72, -2.34, 37.5], [-4.7, 7.39, 36.16], [-6.56, -4.55, 36.15], [-5.42, 4.7, 35.95], [-6.1, -2.62, 35.95], [-5.58, 7.28, 34.36], [-8.02, 5.6, 34.36], [-6.04, 5.35, 34.16], [-5.22, -2.51, 34.15], [-6.09, -2.62, 32.81], [-5.43, 4.72, 32.81], [-6.87, -4.13, 32.81], [-4.2, 7.55, 32.81], [-5.23, -2.5, 31.46], [-6.05, 5.34, 31.46], [-8.02, 5.6, 31.25], [-5.59, 7.28, 31.25], [-6.12, -2.62, 29.69], [-5.42, 4.7, 29.69], [-6.56, -4.56, 29.46], [-4.72, 7.4, 29.46], [-5.56, 7.29, 28.08], [-8.03, 5.63, 28.08], [-6.35, 5.79, 28.11], [-4.71, -2.34, 28.11], [-4.72, 7.39, 26.73], [-6.55, -4.56, 26.73], [-5.39, 4.61, 26.74], [-6.21, -2.66, 26.77], [-7.27, 2.72, 43.52], [-9.52, 0.98, 43.52], [-7.59, 0.83, 43.59], [-8.88, 3.79, 43.59], [-9.72, 3.68, 42.23], [-6.99, 0.22, 42.23], [-2.19, 9.37, 42.2], [-5.75, 3.05, 42.2], [-8.86, 3.8, 40.85], [-7.59, 0.84, 40.85], [-9.57, 1.1, 40.62], [-7.15, 2.78, 40.62], [-9.74, 3.68, 39.07], [-6.98, 0.2, 39.07], [-1.89, 8.95, 38.85], [-6.25, 2.89, 38.85], [-7.13, 2.78, 37.5], [-9.59, 1.12, 37.5], [-7.91, 1.27, 37.5], [-8.36, 3.95, 37.5], [-6.26, 2.89, 36.16], [-1.89, 8.95, 36.15], [-6.98, 0.2, 35.95], [-9.74, 3.68, 35.95], [-7.14, 2.78, 34.36], [-9.57, 1.1, 34.36], [-7.6, 0.85, 34.16], [-8.85, 3.79, 34.15], [-9.73, 3.68, 32.81], [-6.99, 0.22, 32.81], [-2.2, 9.37, 32.81], [-5.76, 3.06, 32.81], [-8.86, 3.8, 31.46], [-7.61, 0.85, 31.46], [-9.58, 1.1, 31.25], [-7.15, 2.78, 31.25], [-9.76, 3.68, 29.69], [-6.98, 0.2, 29.69], [-1.88, 8.94, 29.46], [-6.27, 2.9, 29.46], [-7.13, 2.79, 28.08], [-9.6, 1.13, 28.08], [-7.91, 1.29, 28.11], [-8.35, 3.96, 28.11], [-6.28, 2.9, 26.72], [-1.89, 8.93, 26.73], [-6.93, 0.1, 26.8], [-9.86, 3.63, 26.79], [-2.08, 0.92, 43.52], [-4.32, -0.82, 43.52], [-2.39, -0.97, 43.59], [-3.69, 1.99, 43.59], [-4.53, 1.89, 42.23], [-3.88, 9.22, 42.23], [-5.31, 0.38, 42.2], [-0.56, 1.25, 42.2], [-3.67, 2.0, 40.85], [-2.4, -0.96, 40.85], [-4.38, -0.7, 40.62], [-1.95, 0.98, 40.62], [-4.54, 1.89, 39.07], [-3.86, 9.2, 39.07], [-5.01, -0.05, 38.85], [-1.06, 1.09, 38.85], [-1.94, 0.98, 37.5], [-4.39, -0.68, 37.5], [-2.72, -0.53, 37.5], [-3.16, 2.16, 37.5], [-1.06, 1.09, 36.16], [-5.0, -0.05, 36.15], [-3.86, 9.2, 35.95], [-4.54, 1.88, 35.95], [-1.94, 0.98, 34.36], [-4.38, -0.7, 34.36], [-2.41, -0.95, 34.16], [-3.66, 1.99, 34.15], [-4.53, 1.88, 32.81], [-3.87, 9.22, 32.81], [-5.32, 0.37, 32.81], [-0.57, 1.26, 32.81], [-3.67, 2.0, 31.46], [-2.41, -0.95, 31.46], [-4.38, -0.7, 31.25], [-1.96, 0.98, 31.25], [-4.56, 1.88, 29.68], [-3.86, 9.19, 29.68], [-5.0, -0.06, 29.47], [-1.08, 1.1, 29.46], [-1.94, 0.99, 28.08], [-4.39, -0.67, 28.08], [-2.71, -0.51, 28.11], [-3.16, 2.16, 28.1], [-1.09, 1.1, 26.73], [-4.99, -0.06, 26.73], [-3.84, 9.11, 26.72], [-4.63, 1.84, 26.72], [-8.83, -1.78, 43.52], [-2.76, 3.68, 43.52], [-0.84, 3.52, 43.59], [-2.13, 6.49, 43.59], [-2.97, 6.38, 42.23], [-8.55, -4.28, 42.23], [-3.75, 4.87, 42.2], [-7.31, -1.45, 42.2], [-2.11, 6.5, 40.85], [-0.84, 3.54, 40.85], [-2.82, 3.8, 40.62], [-8.71, -1.72, 40.62], [-2.99, 6.38, 39.07], [-8.54, -4.3, 39.07], [-3.45, 4.45, 38.85], [-7.81, -1.61, 38.85], [-8.69, -1.72, 37.5], [-2.83, 3.82, 37.5], [-1.16, 3.97, 37.5], [-1.6, 6.65, 37.5], [-7.81, -1.61, 36.16], [-3.45, 4.45, 36.15], [-8.54, -4.3, 35.95], [-2.98, 6.38, 35.95], [-8.7, -1.72, 34.36], [-2.82, 3.8, 34.36], [-0.85, 3.55, 34.16], [-2.1, 6.49, 34.15], [-2.98, 6.38, 32.81], [-8.55, -4.28, 32.81], [-3.76, 4.87, 32.81], [-7.32, -1.44, 32.81], [-2.11, 6.49, 31.46], [-0.85, 3.55, 31.46], [-2.83, 3.8, 31.25], [-8.71, -1.72, 31.25], [-3.01, 6.38, 29.69], [-8.54, -4.3, 29.69], [-3.44, 4.43, 29.46], [-7.83, -1.6, 29.46], [-8.69, -1.71, 28.08], [-2.85, 3.83, 28.08], [-1.16, 3.99, 28.1], [-1.6, 6.66, 28.11], [-7.85, -1.6, 26.72], [-3.45, 4.43, 26.73], [-8.49, -4.39, 26.77], [-3.08, 6.33, 26.74]], "largest_force_eV_per_A": 0.038}, "run_times": ["structure search with the learned potential PET-MAD and D3 (255 atoms): 1,132 s on 16 vCPUs (AMD EPYC).", "r²SCAN+rVV10 potentials and edges of a bulk crystal in our DFT code, 2 runs (3 to 12 atoms): 5 s each on 16 vCPUs (AMD EPYC).", "HSE06 band edges of a bulk crystal in our DFT code, 2 runs (3 to 12 atoms): 6 to 9 s each on 16 vCPUs (AMD EPYC).", "r²SCAN+rVV10 relaxation of a slab in our DFT code, 3 runs (63 to 255 atoms): 41 to 700 s each on 16 vCPUs (AMD EPYC).", "r²SCAN+rVV10 single point of a slab in our DFT code, 3 runs (63 to 255 atoms): 18 to 518 s each on 16 vCPUs (AMD EPYC, Intel Xeon)."]}